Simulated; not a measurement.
{"formula": "Ba7Cu3", "space_group": "P6_3mc", "property": "magnetic ground state among collinear orders", "method": {"name": "r²SCAN", "program": "dft", "known_error": "On metals with no moment on V to Ni or in an f shell in our tests, it told rightly whether a magnet has a net moment or is an antiferromagnet in 4 of 7, gave moments to 7 of 18 that have no magnetic order, and made weak magnets' moments several times too large. Its competing phases and elements may have used any of our builds. Put on one zero, their energies agreed within 0.13 meV per atom in nine of ten, but about one magnetic run in fifty ended in another state."}, "notes": ["The moments are spins alone, and a site's is that within a sphere whose radius is about 0.4 of its atom's shortest bond.", "A label such as Ba2 counts that element's sites, in the structure's order."], "caution": "Some of these results are doubtful; see the notes after them.", "structure": {"cell": {"a": 11.575, "c": 7.642}, "sites": [["Ba", "2b", "1/3", "2/3", 0], ["Ba", "6c", 0.1242, 0.8758, 0.2052], ["Ba", "6c", 0.4581, 0.5419, 0.5493], ["Cu", "6c", 0.189, 0.811, 0.8024]], "relaxed_in": "r²SCAN", "starting_structure": "a guess, made by putting other elements into a known structure and scaling its cell"}, "values": {"magnetic_order": "ferrimagnetic", "kind_of_order_is_decided_in_this_method": false, "net_moment_μB_per_formula_unit": 0.27, "magnetisation_T": 0.007, "site_moments_μB": {"Ba2": 0.03, "Cu": [0.04, -0.04]}, "spin_polarisation_at_fermi_level_percent": -5, "list_of_orders": [{"order": "parallel spins with another filling of the orbitals", "energy_meV_per_magnetic_atom": -13.0}, {"order": "the ground state's order", "energy_meV_per_magnetic_atom": -12.4}, {"order": "parallel spins", "energy_meV_per_magnetic_atom": 0}, {"order": "no moments", "energy_meV_per_magnetic_atom": 9.3}]}, "ground_state": {"method": "r²SCAN", "program": "dft", "energy_above_hull_meV_per_atom": 75}, "notes_on_the_results": {"notes": ["By their coarse meshes of k-points, the list's energies can be several meV off.", "The polarisation is averaged over about 0.1 eV, and is negative since it favours the minority spin.", "The magnetic order is undecided, since a rougher run with opposed spins, which are slight within the atomic spheres, ended near or below parallel spins and wasn't followed up. The values are for the lowest of the other states. Spins are opposed in 2/3 of the Cu–Cu pairs at 5.01 Å and in 1/3 at 5.38 Å. DFT often gives a metal weak moments that the real one lacks, so this one's may not be real.", "This is the lowest state, but for one that is told of below, found from seven collinear starts. The list's distances and energies, per Cu, are from rougher runs with fewer k-points, on the structure relaxed from parallel spins. The lowest of them is this state. One rougher run, whose opposed spins are slight within the atomic spheres, ended 10.0 meV per Cu below parallel spins, and isn't counted among the other states.", "In its magnetic order, a distortion strains the crystal by up to 0.4% and shifts atoms by up to 0.08 Å, which is averaged out in the structure that is given."]}}